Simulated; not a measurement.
{"formula": "BaPt2Cu3", "space_group": "P6/mmm", "property": "plasma frequency and Fermi velocity", "method": {"name": "r²SCAN", "program": "The DFT code and BoltzTraP2 26.3.1", "known_error": "In our tests on 28 metals, its plasma frequencies missed the measured ones by 13% in the median and were mostly too high, most of all in the magnets Fe and FeSn, at 1.7 and 2.6 times the measured."}, "notes": ["BoltzTraP2 interpolated the bands from 396 irreducible k-points. The sums over the Fermi surface are at 300 K, without spin–orbit coupling. The plasma frequency is Drude's, unscreened. All electrons are taken to have one mean free path λ, which isn't calculated. Correlations that make electrons heavier are left out."], "structure": {"cell": {"a": 5.516, "c": 4.068}, "sites": [["Ba", "1a", 0, 0, 0], ["Pt", "2c", "1/3", "2/3", 0], ["Cu", "3g", 0.5, 0, 0.5]], "relaxed_in": "r²SCAN", "starting_structure": "a guess, made by putting other elements into a known structure and scaling its cell"}, "values": {"plasma_frequency_eV": 4.7, "rms_fermi_velocity_1e5_m_per_s": 7.69, "resistivity_times_mean_free_path_1e-16_ohm_m2": 17.7, "lowest_plasma_frequency_eV": 4.2, "highest_plasma_frequency_eV": 5.56, "resistivity_times_mean_free_path_along_best_axis_1e-16_ohm_m2": 13.5, "resistivity_times_mean_free_path_along_worst_axis_1e-16_ohm_m2": 21.0}, "ground_state": {"method": "r²SCAN", "program": "dft", "energy_above_hull_meV_per_atom": 130, "magnetic_order": "none"}, "notes_on_the_results": {"notes": ["The plasma frequency is 4.20 eV in the ab plane and 5.56 along c, with a root mean square of 4.70. On their own k-mesh, these sums have 0.25 states per eV and atom at the Fermi level.", "The resistivity times λ is 21.0 × 10⁻¹⁶ Ω m² in the ab plane and 13.5 along c, with a harmonic mean of 17.7."]}, "run_times": {"this_property": ["r²SCAN single point with band energies, 4 runs (6 atoms, 490 k-points): from 12 s (bands at 84 k-points) to 32 s (bands at 320 k-points) on 4 vCPUs (AMD EPYC), summing to 79 s.", "r²SCAN single point with band energies (6 atoms, 490 k-points, bands at 396 k-points): 8 s on 16 vCPUs (AMD EPYC).", "BoltzTraP2, band interpolation and Boltzmann transport, 3 runs (6 atoms, 5 bands): from 9 s (171 irreducible k-points) to 10 s (84 irreducible k-points) on 4 vCPUs (AMD EPYC), summing to 28 s.", "Together these used 9.3 vCPU-minutes."]}}